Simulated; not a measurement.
{"property": "energy of slip along a plane", "host": "BN", "host_structure": "zinc-blende", "slip": "slip by 1/2[1 -1 0] on (1 1 1), in the shuffle set", "condition": "−2% of biaxial strain", "series": ["The slip by 1/2[1 -1 0] on (1 1 1), in the shuffle set in zinc-blende BN, by biaxial strain"], "definition": "It's the generalised stacking-fault energy: the excess over the perfect crystal, for each unit of area, as the crystal above a plane slips on that below. Its highest value is the unstable fault energy, and isn't a dislocation's Peierls barrier. On the straight path the atoms and the cell relax only along the normal. Its second half mirrors its first. On the free path they also relax sideways, at right angles to the vector. No atom relaxes along the vector, and the plane keeps its smallest cell, so a lower route may exist. The strain lies in the fault's plane, and the crystal is free along the normal.", "method": "r²SCAN, with plane waves and PAW, in a leaning periodic cell of 22 atoms with no vacuum, and one slip plane in its 23 Å. The learned potential PET-MAD mapped 99 shifts, up to 0.9 Å to either side of the straight path, in the unstrained neutral crystal. Its lowest route gave the free path's starts. The plane waves faded out smoothly about a cutoff of 510 eV, with Gaussian smearing of 0.05 eV, and energies are taken to zero width. It was relaxed on 11×11×1 k-points, and its energy is on 18×18×1. The DFT code's search for lower electronic states ran on each final structure, and included magnetic ones. HSE06, PBEsol and LDA repeated the highest points as single points on r²SCAN's structures, at 480, 480 and 480 eV. The structures were scaled by 0.999 for PBEsol and 0.992 for LDA, which brings the pure host to that functional's own volume. HSE06 took the coarser mesh, and its energies add r²SCAN's change from that to the finer one. There is no spin–orbit coupling, and no vibration or temperature. Neighbours are listed out to 1.91 Å, or to 1.22 times the nearest one's distance if that is more.", "known_errors": "The energy of slip hasn't been checked against measurements. Cells half as long again moved six curves' tops by 0.3% on average. A search on a wider grid, with about four times the points, found no lower unbroken path for any of 20 curves drawn at random. The effect of strain or of carriers hasn't been checked against measurements.", "geometry_r2SCAN": {"vector_in_the_printed_cells_ang": [1.251, -2.166, 0.0], "its_length_ang": 2.501, "gap_between_the_atomic_planes_ang": 1.566}, "straight_path": {"highest_energy_mJ_per_m2": {"r2SCAN": 7531, "HSE06": 7802, "PBEsol": 7142, "LDA": 7405}, "agreement": "The methods agree on the sign. They span 660, or 9% of their mean size.", "its_share_of_the_vector": 0.5, "steepest_slope_r2SCAN_GPa": 97.92, "curve_r2SCAN": {"share_of_the_vector": [0.1, 0.2, 0.3, 0.4, 0.5], "energy_mJ_per_m2": [607, 2332, 4713, 6756, 7531], "restoring_stress_GPa": [48.02, 87.05, 96.16, 60.53, 0.0], "expansion_along_the_normal_ang": [0.01, 0.05, 0.13, 0.24, 0.3], "gap_on_the_mesh_eV": [4.9, 4.28, 3.19, 2.09, 2.15], "shortest_distance_across_the_plane_ang": ["B–N 1.59", "B–N 1.67", "B–N 1.82", "B–N 2.04", "B–N 2.22"]}, "at_the_highest_point_r2SCAN": {"on_the_coarser_mesh_mJ_per_m2": 7531, "nearest_inequivalent_atoms": [{"element": "B", "height_ang": -3.02, "neighbours_ang": "3 N at 1.532, 1 N at 1.596", "bader_charge_e": 2.27}, {"element": "N", "height_ang": -1.42, "neighbours_ang": "3 B at 1.530, 1 B at 1.596", "bader_charge_e": -2.34}, {"element": "B", "height_ang": -0.92, "neighbours_ang": "3 N at 1.530", "bader_charge_e": 2.17}, {"element": "N", "height_ang": 0.92, "neighbours_ang": "3 B at 1.527", "bader_charge_e": -2.12}, {"element": "B", "height_ang": 1.41, "neighbours_ang": "3 N at 1.527, 1 N at 1.597", "bader_charge_e": 2.28}, {"element": "N", "height_ang": 3.01, "neighbours_ang": "3 B at 1.532, 1 B at 1.597", "bader_charge_e": -2.26}], "cell_ang": [[2.501, 0.0, 0.0], [1.251, 2.166, 0.0], [0.625, 0.361, 23.294]], "atoms_ang": ["N 1.251 0.722 0.630", "B 2.501 1.444 1.144", "N 2.501 1.444 2.725", "B 3.752 2.166 3.239", "N 3.752 2.166 4.820", "B 1.251 0.722 5.334", "N 1.251 0.722 6.916", "B 2.501 1.444 7.427", "N 2.501 1.444 9.023", "B 3.752 2.166 9.527", "N 1.876 1.083 11.359", "B 3.127 1.805 11.854", "N 3.127 1.805 13.451", "B 0.625 0.361 13.963", "N 0.625 0.361 15.545", "B 1.876 1.083 16.059", "N 1.876 1.083 17.640", "B 3.127 1.805 18.153", "N 3.127 1.805 19.735", "B 0.625 0.361 20.248", "N 0.625 0.361 21.829", "B 1.876 1.083 22.343"]}}, "free_path": {"highest_energy_mJ_per_m2": {"r2SCAN": 7009, "HSE06": 7247, "PBEsol": 6600, "LDA": 6838}, "agreement": "The methods agree on the sign. They span 647, or 9% of their mean size.", "its_share_of_the_vector": 0.5, "curve_r2SCAN": {"share_of_the_vector": [0.1, 0.2, 0.3, 0.4, 0.5, 0.6, 0.7, 0.8, 0.9], "energy_mJ_per_m2": [605, 2298, 4574, 6408, 7009, 6408, 4574, 2298, 605], "restoring_stress_GPa": [47.65, 84.6, 90.09, 50.24, 0.0, -50.24, -90.09, -84.6, -47.65], "expansion_along_the_normal_ang": [0.01, 0.04, 0.11, 0.2, 0.25, 0.2, 0.11, 0.04, 0.01], "move_to_the_side_ang": [-0.02, -0.07, -0.16, -0.29, -0.39, -0.29, -0.16, -0.07, -0.02], "gap_on_the_mesh_eV": [4.89, 4.23, 3.15, 2.34, 2.32, 2.34, 3.15, 4.23, 4.89], "shortest_distance_across_the_plane_ang": ["B–N 1.59", "B–N 1.67", "B–N 1.81", "B–N 2.02", "B–N 2.21", "B–N 2.02", "B–N 1.81", "B–N 1.67", "B–N 1.59"]}, "at_the_highest_point_r2SCAN": {"on_the_coarser_mesh_mJ_per_m2": 7009, "nearest_inequivalent_atoms": [{"element": "B", "height_ang": -2.98, "neighbours_ang": "3 N at 1.532, 1 N at 1.593", "bader_charge_e": 2.27}, {"element": "N", "height_ang": -1.39, "neighbours_ang": "1 B at 1.503, 2 B at 1.539, 1 B at 1.593", "bader_charge_e": -2.34}, {"element": "B", "height_ang": -0.9, "neighbours_ang": "1 N at 1.503, 2 N at 1.539", "bader_charge_e": 2.19}, {"element": "N", "height_ang": 0.9, "neighbours_ang": "1 B at 1.517, 2 B at 1.536", "bader_charge_e": -2.12}, {"element": "B", "height_ang": 1.4, "neighbours_ang": "1 N at 1.517, 2 N at 1.536, 1 N at 1.592", "bader_charge_e": 2.28}, {"element": "N", "height_ang": 2.99, "neighbours_ang": "3 B at 1.533, 1 B at 1.592", "bader_charge_e": -2.27}], "cell_ang": [[2.501, 0.0, 0.0], [1.251, 2.166, 0.0], [0.287, 0.166, 23.245]], "atoms_ang": ["N 1.353 0.781 0.658", "B 2.604 1.503 1.172", "N 2.603 1.503 2.752", "B 3.854 2.225 3.266", "N 3.854 2.225 4.847", "B 1.353 0.781 5.361", "N 1.353 0.781 6.942", "B 2.604 1.503 7.454", "N 2.585 1.493 9.047", "B 3.814 2.202 9.544", "N 1.647 0.951 11.335", "B 2.886 1.666 11.839", "N 2.891 1.669 13.431", "B 0.390 0.225 13.945", "N 0.390 0.225 15.526", "B 1.640 0.947 16.040", "N 1.640 0.947 17.620", "B 2.891 1.669 18.134", "N 2.890 1.669 19.714", "B 0.389 0.225 20.228", "N 0.389 0.225 21.808", "B 1.640 0.947 22.323"]}}, "perfect_crystal_r2SCAN": {"space_group": "F-43m (216)", "unstrained_cell_to_which_the_indices_refer": {"a_ang": 3.61, "b_ang": 3.61, "c_ang": 3.61, "alpha": 90.0, "beta": 90.0, "gamma": 90.0}, "bulk_modulus_at_fixed_shape_and_sites_GPa": 391, "unstrained_gap_eV": 5.0, "stress_xx_yy_zz_GPa_tension_positive": [-23.8, -23.8, 0.0], "atoms": [{"element": "N", "neighbours_ang": "3 B at 1.536, 1 B at 1.566", "bader_charge_e": -2.28}, {"element": "B", "neighbours_ang": "3 N at 1.536, 1 N at 1.566", "bader_charge_e": 2.28}]}, "run_times": ["r²SCAN relaxation of the perfect crystal, in the DFT code (2 atoms): 6 s on 8 vCPUs (AMD EPYC).", "a search of paths of slip on the learned potential PET-MAD (12 atoms): 26 s on 16 vCPUs (AMD EPYC).", "r²SCAN single points of the perfect crystal, in the DFT code (22 atoms): 53 s on 8 vCPUs (Intel Xeon).", "r²SCAN relaxations and single points along a slip, in the DFT code, 3 runs (22 atoms): 44 to 1,312 s each on 16 vCPUs (AMD EPYC, AMD EPYC 9755, Intel Xeon).", "HSE06 single points on r²SCAN's structures, in the DFT code (22 atoms): 516 s on 16 vCPUs (Intel Xeon).", "PBEsol search for the perfect crystal's volume, in the DFT code (2 atoms): 4 s on 8 vCPUs (AMD EPYC).", "PBEsol single points on r²SCAN's structures, in the DFT code (22 atoms): 68 s on 16 vCPUs (Intel Xeon).", "LDA search for the perfect crystal's volume, in the DFT code (2 atoms): 3 s on 8 vCPUs (AMD EPYC).", "LDA single points on r²SCAN's structures, in the DFT code (22 atoms): 42 s on 16 vCPUs (Intel Xeon)."]}